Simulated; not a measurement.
{"series": "Wet etching by water, helped by ethylenediamine, with 3 further water molecules: Si–OSiH₃, with OH or F on the centre", "what_changes": "the number of F groups on the centre", "about": "These values are gathered from the members' own records, and the series may have further members that aren't given here. A pair of members is compared in the methods that have both. The methods disagree on it if two put it in opposite orders, each by more than any stated margin, and it's otherwise too close to tell if one is within that margin. Signs are counted likewise. A percentage is null where the mean size is within the margin. Agreement between methods doesn't show that they're right.", "quantities": [{"quantity": "the free-energy barrier at 25 °C, in kJ/mol, as the largest rise from the separate reactants, their complex or an intermediate", "methods_and_checks": ["Each cluster is a free molecule, whose name gives the bond that breaks after a dash, or as atoms 1 and 2 of its SMILES, and one step's rate isn't a film's etch rate. The functionals' values are def2-TZVPD single points by PySCF 2.15.1, in SMD water unless another continuum is named, on B3LYP-D4's structures, which a learned potential proposed, and with B3LYP-D4's vibrations. Any CCSD(T) is Psi4 1.11's DLPNO, with MP2's correction to the basis limit and ωB97M-V's solvation. The separate reactants are the cluster alone, and the etchant with its waters, each at 1 mol/L but for water, which is pure. Every method's barrier is along the path whose top is the lowest found by ωB97M-V, though it may start from a minimum beside that path, and every method's highest free energy is on that same path, which needn't be the lowest by the other methods. These calculations missed their check against measurements. ωB97M-V's barriers are 13 kJ/mol (17%) off on average for molecules in water, and order 49 of 53 clearly different pairs rightly, but its differences are about as far off as the measured ones are large. Against films' etch rates it's 27 kJ/mol (30%) off for Si, Ge and their compounds, and 44 (54%) too low for metals' oxides. It orders only 24 of 35 clear pairs of films rightly, and wrongly makes nitride faster than silica in dilute HF, and Ge slower than Si in H₂O₂.", "Water's own path also runs in such a bath, so a barrier above water's doesn't mean that this etchant slows the step."], "members": [{"member": "Si(OH)₃–OSiH₃", "note": "Associative.", "ωB97M-V": 48.8, "PBE0-D3(BJ)": 57.7, "r²SCAN-D4": 53.6, "LC-ωPBE-D3(BJ)": 52.2, "ωB97M-V in C-PCM": 53.4}, {"member": "Si(OH)₂F–OSiH₃", "note": "Associative.", "ωB97M-V": 41.4, "PBE0-D3(BJ)": 48.4, "r²SCAN-D4": 40.9, "LC-ωPBE-D3(BJ)": 44.6, "ωB97M-V in C-PCM": 39.4}, {"member": "Si(OH)F₂–OSiH₃", "note": "Associative.", "ωB97M-V": 49.5, "PBE0-D3(BJ)": 41.5, "r²SCAN-D4": 40.7, "LC-ωPBE-D3(BJ)": 46.3, "ωB97M-V in C-PCM": 53.5}, {"member": "SiF₃–OSiH₃", "note": "Associative. Its record lists a doubt.", "ωB97M-V": 39.0, "PBE0-D3(BJ)": 45.8, "r²SCAN-D4": 43.6, "LC-ωPBE-D3(BJ)": 40.4, "ωB97M-V in C-PCM": 43.9}], "agreement": {"margin": 4.0, "all methods": {"on_each_member's_sign": {"agree": 4, "disagree": 0}, "on_each_pair's_order": {"agree": 2, "disagree": 3, "too_close_to_tell": 1}}, "PBE0-D3(BJ) against ωB97M-V": {"on_each_member's_sign": {"agree": 4, "disagree": 0}, "on_each_pair's_order": {"agree": 2, "disagree": 2, "too_close_to_tell": 2}, "mean_difference": 3.68, "mean_absolute_difference_as_percent_of_the_mean_size": 17.2, "mean_absolute_difference_in_changes_between_members_as_percent_of_their_mean_size": 130.8}, "r²SCAN-D4 against ωB97M-V": {"on_each_member's_sign": {"agree": 4, "disagree": 0}, "on_each_pair's_order": {"agree": 2, "disagree": 0, "too_close_to_tell": 4}, "mean_difference": 0.025, "mean_absolute_difference_as_percent_of_the_mean_size": 10.5, "mean_absolute_difference_in_changes_between_members_as_percent_of_their_mean_size": 118.0}, "LC-ωPBE-D3(BJ) against ωB97M-V": {"on_each_member's_sign": {"agree": 4, "disagree": 0}, "on_each_pair's_order": {"agree": 3, "disagree": 0, "too_close_to_tell": 3}, "mean_difference": 1.2, "mean_absolute_difference_as_percent_of_the_mean_size": 6.3, "mean_absolute_difference_in_changes_between_members_as_percent_of_their_mean_size": 55.5}, "ωB97M-V in C-PCM against ωB97M-V": {"on_each_member's_sign": {"agree": 4, "disagree": 0}, "on_each_pair's_order": {"agree": 4, "disagree": 0, "too_close_to_tell": 2}, "mean_difference": 2.88, "mean_absolute_difference_as_percent_of_the_mean_size": 8.7, "mean_absolute_difference_in_changes_between_members_as_percent_of_their_mean_size": 54.8}}}, {"quantity": "the path's highest free energy above the separate reactants at 25 °C, in kJ/mol", "methods_and_checks": ["Each cluster is a free molecule, whose name gives the bond that breaks after a dash, or as atoms 1 and 2 of its SMILES, and one step's rate isn't a film's etch rate. The functionals' values are def2-TZVPD single points by PySCF 2.15.1, in SMD water unless another continuum is named, on B3LYP-D4's structures, which a learned potential proposed, and with B3LYP-D4's vibrations. Any CCSD(T) is Psi4 1.11's DLPNO, with MP2's correction to the basis limit and ωB97M-V's solvation. The separate reactants are the cluster alone, and the etchant with its waters, each at 1 mol/L but for water, which is pure. Every method's barrier is along the path whose top is the lowest found by ωB97M-V, though it may start from a minimum beside that path, and every method's highest free energy is on that same path, which needn't be the lowest by the other methods. These calculations missed their check against measurements. ωB97M-V's barriers are 13 kJ/mol (17%) off on average for molecules in water, and order 49 of 53 clearly different pairs rightly, but its differences are about as far off as the measured ones are large. Against films' etch rates it's 27 kJ/mol (30%) off for Si, Ge and their compounds, and 44 (54%) too low for metals' oxides. It orders only 24 of 35 clear pairs of films rightly, and wrongly makes nitride faster than silica in dilute HF, and Ge slower than Si in H₂O₂.", "Water's own path also runs in such a bath, so a barrier above water's doesn't mean that this etchant slows the step."], "members": [{"member": "Si(OH)₃–OSiH₃", "ωB97M-V": 48.8, "PBE0-D3(BJ)": 50.1, "r²SCAN-D4": 41.7, "LC-ωPBE-D3(BJ)": 49.7, "ωB97M-V in C-PCM": 53.4}, {"member": "Si(OH)₂F–OSiH₃", "ωB97M-V": 34.3, "PBE0-D3(BJ)": 32.5, "r²SCAN-D4": 22.7, "LC-ωPBE-D3(BJ)": 32.6, "ωB97M-V in C-PCM": 36.2}, {"member": "Si(OH)F₂–OSiH₃", "ωB97M-V": 16.8, "PBE0-D3(BJ)": 10.2, "r²SCAN-D4": 3.4, "LC-ωPBE-D3(BJ)": 12.0, "ωB97M-V in C-PCM": 21.3}, {"member": "SiF₃–OSiH₃", "ωB97M-V": 29.9, "PBE0-D3(BJ)": 31.7, "r²SCAN-D4": 28.3, "LC-ωPBE-D3(BJ)": 30.9, "ωB97M-V in C-PCM": 32.3}], "agreement": {"margin": 4.0, "all methods": {"on_each_member's_sign": {"agree": 3, "disagree": 0, "too_close_to_tell": 1}, "on_each_pair's_order": {"agree": 5, "disagree": 1}}, "PBE0-D3(BJ) against ωB97M-V": {"on_each_member's_sign": {"agree": 4, "disagree": 0}, "on_each_pair's_order": {"agree": 5, "disagree": 0, "too_close_to_tell": 1}, "mean_difference": -1.32, "mean_absolute_difference_as_percent_of_the_mean_size": 8.9, "mean_absolute_difference_in_changes_between_members_as_percent_of_their_mean_size": 28.2}, "r²SCAN-D4 against ωB97M-V": {"on_each_member's_sign": {"agree": 3, "disagree": 0, "too_close_to_tell": 1}, "on_each_pair's_order": {"agree": 5, "disagree": 1}, "mean_difference": -8.42, "mean_absolute_difference_as_percent_of_the_mean_size": 26.0, "mean_absolute_difference_in_changes_between_members_as_percent_of_their_mean_size": 39.7}, "LC-ωPBE-D3(BJ) against ωB97M-V": {"on_each_member's_sign": {"agree": 4, "disagree": 0}, "on_each_pair's_order": {"agree": 5, "disagree": 0, "too_close_to_tell": 1}, "mean_difference": -1.15, "mean_absolute_difference_as_percent_of_the_mean_size": 6.5, "mean_absolute_difference_in_changes_between_members_as_percent_of_their_mean_size": 19.9}, "ωB97M-V in C-PCM against ωB97M-V": {"on_each_member's_sign": {"agree": 4, "disagree": 0}, "on_each_pair's_order": {"agree": 5, "disagree": 0, "too_close_to_tell": 1}, "mean_difference": 3.35, "mean_absolute_difference_as_percent_of_the_mean_size": 10.3, "mean_absolute_difference_in_changes_between_members_as_percent_of_their_mean_size": 10.2}}}]}